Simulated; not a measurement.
{"formula": "La4Zr3O12", "space_group": "P1", "property": "orbital make-up of the electronic states", "method": {"name": "r²SCAN, with Löwdin's projections of the states", "program": "our DFT code", "known_error": "In our tests on 61 crystals, our DFT code and VASP agreed within 0.05 eV on a centre and 1 point on a share nine times in ten, but another choice of orbitals often changes a share by 10 to 60% of itself, and typically moves a centre by 0.1 eV, or by 0.3 for an early metal's d and 0.7 for a metal's p."}, "notes": ["Our DFT code projects the states on free atoms' orbitals, made orthogonal by Löwdin's method, and our own script averages over energy, so counts and shares are approximate.", "A shell's centre is the mean energy of the middle 80% of its filled states, over all its element's atoms, and its marks are the means around their 10% and 90% points. Its count includes its share of the bonds, so a formally empty shell has one too.", "What a shell has below the lowest energy that is counted, as in the 2s bands of N, O and F, is left out, so its count can be short.", "Energies are from the valence-band top, and states are counted down to −12 eV. A shell may have gaps between its marks, so its centre is a mean and needn't be a level. Weight in a distant band can pull a mark far out, and the centre too.", "The shares of the highest filled and the lowest empty state are means over any states that are degenerate with them. Those within 0.3 eV can differ, since a flatter band nearby can outweigh that state.", "The rest of the states lies in shells that aren't named, such as most elements' outer s, or in no orbital, as between the atoms. Most metals' empty p shells aren't projected on, so their neighbours' counts and shares take in part of that weight.", "The d shell of La is wide enough to take in part of the neighbours' states, so its weight in the filled states can be too high.", "The f shell of La is empty in the free atom, so its count is mixed in from other states, and its weight in the filled states depends much on the projection.", "r²SCAN puts the empty f levels of La too low, so their share of the lowest empty states can be too high.", "The remaining notes are on the crystal's structure and ground state.", "The gap in r²SCAN is typically 20 to 30% too narrow, by our tests."], "structure": {"cell": {"a": 6.622, "b": 6.635, "c": 6.638, "alpha": 98.03, "beta": 98.81, "gamma": 100.44}, "sites": [["La", "1a", 0, 0, 0], ["La", "1a", 0.0981, 0.2662, 0.5671], ["La", "1a", 0.4024, 0.788, 0.7201], ["La", "1a", 0.5629, 0.0938, 0.2636], ["Zr", "1a", 0.3245, 0.5352, 0.1561], ["Zr", "1a", 0.7177, 0.4068, 0.8758], ["Zr", "1a", 0.8445, 0.7008, 0.4631], ["O", "1a", 0.023, 0.3791, 0.9584], ["O", "1a", 0.1016, 0.9446, 0.6737], ["O", "1a", 0.1052, 0.5824, 0.4159], ["O", "1a", 0.275, 0.2513, 0.2676], ["O", "1a", 0.2855, 0.81, 0.0546], ["O", "1a", 0.3974, 0.4544, 0.8392], ["O", "1a", 0.5244, 0.7588, 0.4076], ["O", "1a", 0.6384, 0.0971, 0.9184], ["O", "1a", 0.663, 0.4872, 0.1846], ["O", "1a", 0.7522, 0.3183, 0.5696], ["O", "1a", 0.7701, 0.6994, 0.7692], ["O", "1a", 0.8801, 0.9529, 0.3097]], "relaxed_in": "r²SCAN", "starting_structure": "a guess, made by putting other elements into another crystal's structure, and relaxing or resizing it with learned potentials"}, "values": {"filled_shells": {"La 5d": {"electrons_per_atom": 1.1, "centre_eV": -2.15, "lower_mark_eV": -3.2, "upper_mark_eV": -0.7}, "La 4f": {"electrons_per_atom": 0.2, "centre_eV": -1.12, "lower_mark_eV": -2.6, "upper_mark_eV": -0.2}, "Zr 4d": {"electrons_per_atom": 1.7, "centre_eV": -2.56, "lower_mark_eV": -3.4, "upper_mark_eV": -1.1}, "O 2p": {"electrons_per_atom": 4.8, "centre_eV": -1.58, "lower_mark_eV": -3.1, "upper_mark_eV": -0.3}}, "shares_within_0.3_eV_of_the_valence_band_top_percent": {"O 2p": 91, "La 4f": 2, "La 5d": 2, "Zr 4d": 1, "the rest": 4}, "shares_within_0.3_eV_of_the_conduction_band_bottom_percent": {"La 5d": 33, "Zr 4d": 32, "La 4f": 16, "O 2p": 9, "the rest": 10}, "shares_of_the_highest_filled_state_percent": {"O 2p": 91, "La 4f": 3, "La 5d": 1, "Zr 4d": 1, "the rest": 4}, "shares_of_the_lowest_empty_state_percent": {"La 5d": 40, "Zr 4d": 35, "La 4f": 12, "O 2p": 9, "the rest": 5}}, "ground_state": {"method": "r²SCAN", "program": "our DFT code", "energy_above_hull_meV_per_atom": 65, "magnetic_order": "none"}, "notes_on_the_results": {"notes": ["The remaining notes are on the crystal's structure and ground state.", "Another structure of this formula, one built by analogy with a form of Y₄Zr₃O₁₂, in space group P-1, lies 24 meV per atom below the crystal."]}, "run_times": {"this_property": ["Our DFT code, r²SCAN single point with density of states (19 atoms, 4×4×4 k-mesh, 9×9×9 k-mesh for the density of states): 1.9 min on 16 vCPUs (AMD EPYC)."]}}